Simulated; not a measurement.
{"formula": "SrGdO(BO3)", "space_group": "Pnma", "property": "effective masses", "method": {"name": "r²SCAN without spin–orbit coupling or phonons, as the bare bands' conductivity masses, averaged over each edge's carriers at 300 K", "program": "The DFT code and BoltzTraP2 26.3.1", "known_error": "We have no test on magnets or on bands as narrow as its holes', whose masses depend strongly on the functional, and whose real carriers often hop as small polarons."}, "notes": ["A carrier's mass is the harmonic mean over directions.", "The distance to the next band is the least at one k-point, among the states within 0.1 eV of the edge.", "Spin–orbit coupling on its heavy atoms can change the masses markedly.", "The moments are held in their order, which a real crystal may have lost at 300 K. Another order, even of nearly the same energy, can halve or double a heavy mass.", "The remaining notes are on the crystal's structure and ground state.", "The gap in r²SCAN is typically 20 to 30% too narrow, by our tests.", "r²SCAN can choose the wrong magnetic order, or give one to a crystal that really has none."], "values": {"electron_mass_mₑ": 0.59, "electron_masses_by_direction_mₑ": {"along b": 0.43, "along c": 0.71, "along a": 0.74}, "electron_density_of_states_mass_mₑ": 0.59, "effective_density_of_conduction_states_at_300_K_per_cm3": 1.1e+19, "conduction_bottom_at": "Γ", "distance_to_the_next_conduction_band_of_its_spin_eV": 0.27, "hole_mass_mₑ": 3.9, "hole_masses_by_direction_mₑ": {"along c": 1.9, "along a": 5.5, "along b": 15}, "hole_density_of_states_mass_mₑ": 4.6, "effective_density_of_valence_states_at_300_K_per_cm3": 2.4e+20, "valence_top_at": "Γ", "distance_to_the_next_valence_band_of_its_spin_eV": 0.0}, "structure": {"cell": {"a": 10.956, "b": 3.699, "c": 9.707}, "sites": [["Sr", "4c", 0.083, 0.25, 0.1582], ["Gd", "4c", 0.1109, 0.25, 0.5851], ["B", "4c", 0.2063, 0.25, 0.8654], ["O", "4c", 0.0025, 0.25, 0.3859], ["O", "4c", 0.0791, 0.25, 0.8569], ["O", "4c", 0.2618, 0.25, 0.9927], ["O", "4c", 0.274, 0.25, 0.7449]], "relaxed_in": "r²SCAN", "starting_structure": "a guess, made by putting other elements into another crystal's structure, and relaxing or resizing it with learned potentials"}, "ground_state": {"method": "r²SCAN", "program": "dft", "energy_above_hull_meV_per_atom": 0, "magnetic_order": "antiferromagnetic"}, "run_times": {"this_property": ["r²SCAN single point with band energies, 6 runs (28 atoms, 96 k-points, spin-polarised): from 52 s (bands at 25 k-points) to 5.3 min (bands at 320 k-points) on 16 vCPUs (Intel Xeon), summing to 17 min.", "BoltzTraP2, band interpolation and Boltzmann transport (28 atoms, 22 bands, 472 irreducible k-points): 18 s on 4 vCPUs (AMD EPYC).", "Together these used 4.6 vCPU-hours."]}}